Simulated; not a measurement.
{"formula": "PmScS3", "space_group": "Pnma", "property": "effective masses", "method": {"name": "r²SCAN without spin–orbit coupling or phonons, as the bare bands' conductivity masses, averaged over each edge's carriers at 300 K", "program": "Our DFT code and BoltzTraP2 26.3.1", "known_error": "We have no test with 4f electrons in the core, and in our tests against HSE06 with spin–orbit coupling, r²SCAN's mean masses were 8% off for the electrons of 12 semiconductors and 13% off for the holes of nine, which were mostly too light."}, "notes": ["A carrier's mass is the harmonic mean over directions.", "The distance to the next band is the least at one k-point, among the states within 0.1 eV of the edge.", "Real 4f levels, which are left out, can lie within the gap, and then take the place of a band edge.", "Coordinates of k are in the reciprocal axes of the conventional cell.", "The remaining notes are on the crystal's structure and ground state.", "Pm is calculated as trivalent, with its 4f electrons held in the core, so their moment and levels are left out. Its PAW file is pslibrary's, regenerated with an added f projector that was set by agreement with VASP.", "The gap in r²SCAN is usually too narrow, but the 4f levels that are left out, above all Pr's and Tb's, can really lie inside a wide gap, and make the real one narrower still."], "caution": "Some of these results are doubtful; see the notes after them.", "structure": {"cell": {"a": 7.127, "b": 9.559, "c": 6.475}, "sites": [["Pm", "4c", 0.0979, 0.25, 0.4628], ["Sc", "4a", 0, 0, 0], ["S", "4c", 0.4607, 0.25, 0.6317], ["S", "8d", 0.1867, 0.564, 0.6781]], "relaxed_in": "r²SCAN", "starting_structure": "a guess, made by putting other elements into another crystal's structure, and relaxing or resizing it with learned potentials"}, "values": {"electron_mass_mₑ": 2.0, "electron_masses_by_direction_mₑ": {"along a": 1.8, "along c": 2.0, "along b": 2.3}, "electron_density_of_states_mass_mₑ": 4.9, "effective_density_of_conduction_states_at_300_K_per_cm3": 2.7e+20, "conduction_bottom_at": "Γ", "distance_to_the_next_conduction_band_eV": 0.0, "hole_mass_mₑ": 0.66, "hole_masses_by_direction_mₑ": {"along b": 0.31, "along c": 1.4, "along a": 1.7}, "hole_density_of_states_mass_mₑ": 0.84, "effective_density_of_valence_states_at_300_K_per_cm3": 1.9e+19, "valence_top_at": "Γ", "distance_to_the_next_valence_band_eV": 0.06}, "ground_state": {"method": "r²SCAN", "program": "our DFT code", "energy_above_hull_meV_per_atom": 0, "magnetic_order_without_4f_moments": "none"}, "notes_on_the_results": {"notes": ["HSE06 puts the conduction bottom at zone-boundary point k = (0.5, 0, 0.5), so the electrons' masses may differ from these."]}, "run_times": {"this_property": ["Our DFT code, r²SCAN single point with band energies, 6 runs (20 atoms, 24 k-points): from 11 s (bands at 30 k-points) to 61 s (bands at 320 k-points) on 16 vCPUs (Intel Xeon), summing to 3.7 min.", "BoltzTraP2, band interpolation and Boltzmann transport (20 atoms, 10 bands, 688 irreducible k-points): 14 s on 4 vCPUs (AMD EPYC).", "Together these used 60 vCPU-minutes."]}}